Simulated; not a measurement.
{"reaction": "Al(C2H5)3 + CH3CH2OH → Al(CH3CH2O)(C2H5)2 + C2H6", "what": "Protolysis in the gas: the CH3CH2O of CH3CH2OH takes the place of C2H5 on Al, and that leaves with its H.", "about": "One reaction of two uncharged molecules in the gas. The first is a precursor for atomic layer or chemical vapour deposition, a fragment of one or the product of its earlier exchanges, and the other a co-reactant, etchant, by-product or radical that it may meet. Such reactions run where doses overlap, and are only analogues of those on a surface. The reaction was listed by rule, so the same pair may react faster in another way, and its molecules may never have been made. Each is taken as a monomer, though some, such as BH3 and many of Al's, dimerise. Formulas show which atoms are joined, and no multiple bonds.", "method": {"program": "PySCF 2.15.1, in Gaussian basis sets with density fitting. Elements beyond Kr have scalar-relativistic core potentials, and lighter ones no relativity.", "search": "The learned potential OrbMol-v2 searched each molecule's shapes, conformers and spins. It sought the path from random guesses with the bonds half made, and by drawing the free molecules together, and followed each saddle down on both sides. Isomers of one complex are taken to interconvert freely.", "structures": "The lowest few forms of each molecule and the lowest path's saddles were relaxed in ωB97X-D3(BJ), in def2-TZVP with def2-SVP on C and H. So were that path's intermediates, and the reactants' complex and the deepest one where the potential binds them by over 34 kJ/mol, in one whole spin. That functional also gave the harmonic vibrations (by finite differences), the dipoles, the Mayer bond orders and the Hirshfeld charges, whose free atoms are spherical, spin-restricted Hartree–Fock ones.", "energies": "Single points on those structures in def2-TZVPD, with no counterpoise correction. ωB97M-V is the main method, and each molecule has the spin that is lowest in it. Open shells are unrestricted, and so is a singlet saddle, pair's complex or molecule with a partly filled d shell, where ωB97X-D3(BJ) finds that lower. Those states were tested for stability only in that functional, from which the others start. The d⁰ molecules of Cr, Ru and Os were tested too, unless a doubt says otherwise, but are taken as open shells only where all four functionals prefer that by 8 kJ/mol or more, since exact exchange favours it. Other singlet molecules are restricted and untested. r²SCAN has no exact exchange, and usually puts barriers too low. Spin–orbit coupling is left out, but for the levels of free O, OH and halogen atoms, which are from separate first-order PBE0 runs in our DFT code.", "CCSD(T)": "On restricted Hartree–Fock orbitals with a frozen core, in def2-TZVPP, plus MP2's change on going to def2-QZVPP. It isn't extrapolated to a complete basis. Transition metals' outer s and p shells, and the d shells of Ga to Br and In to I, are correlated in these valence bases with no counterpoise correction, which overbinds their saddles and complexes (by up to 26 kJ/mol, or 39%, in a few tests in MP2).", "thermal_terms": "Ideal gases at 1 bar, of rigid rotors with unscaled harmonic vibrations, each in one conformer. The entropy of modes under about 100 cm⁻¹ is damped by Grimme's formula. All the methods share these terms.", "rates": "Transition-state theory from the free reactants over each saddle, with Eckart's tunnelling. That is in series with their meeting, as hard spheres 5 Å across, and with the products' parting, by detailed balance with such a meeting (or for a single product, with its falling apart at kT/h). They're forward rates, in the limit of high pressure, with any complex in a steady state. An error of 10 kJ/mol changes one eightfold at 300 °C. The shared entropies' error can be tenfold too, and isn't in the spread."}, "known_errors": ["Against measurements on small molecules, ωB97M-V missed three of our five marks. Its reaction enthalpies are off by 7 kJ/mol on average (8%) in 27 cases with no transition metal, which passed, and by 20 (24%) in 14 with one, which missed. Its 16 rates of abstraction are off threefold on average, which passed. Its 12 other rates are off twentyfold, and their changes between like cases by 106%, which missed. The worst are its only two of transition metals: Ti(NMe2)4 with NH3 is ten million times too slow, for no known reason, and Fe(CO)4 with H2, which changes spin, 20,000 times too fast. Its 20 activation energies are off by 7 kJ/mol (42%), which missed. In that order CCSD(T), which lacks that Ti case, is off by 6%, 16%, elevenfold, eightfold and 21%. Four more cases have no calculated rate. Nearly all the rates are of silanes and germanes, and none is of Mo, W, Ru, Rh or Ir, nor of an exchange between centres, a silylation, an addition to an oxo or a transfer of O.", "In 47 random cases with a rate, most of them small, a separate search from other random starts gave one over ten times higher in 1 (2%), by 300,000 times, and over ten times lower in 2.", "DFT refines only the potential's lowest saddle for a stage, unless that fails. "], "molecules": {"Al(C2H5)3": {"spin": "singlet", "reacting_bonds": ["Al–C 1.96 Å, order 1.03"], "charges_e": ["Al +0.57"], "dipole_D": 0.0, "symmetry_number": 3}, "CH3CH2OH": {"spin": "singlet", "reacting_bonds": ["H–O 0.96 Å, order 0.98"], "dipole_D": 1.66, "symmetry_number": 1}, "Al(CH3CH2O)(C2H5)2": {"spin": "singlet", "reacting_bonds": ["Al–O 1.70 Å, order 1.14"], "charges_e": ["Al +0.60"], "dipole_D": 1.07, "symmetry_number": 1}, "C2H6": {"spin": "singlet", "reacting_bonds": ["H–C 1.10 Å, order 0.98"], "dipole_D": 0.0, "symmetry_number": 6}}, "reaction_enthalpy_at_298_K_kJ_mol": {"ωB97M-V": -153.5, "PW6B95-D3(BJ)": -155.9, "PBE0-D3(BJ)": -148.0, "r²SCAN-D4": -158.2, "CCSD(T)": -155.7, "range": "10.2 kJ/mol, 7% of their mean size", "signs": "agree"}, "of_which_zero_point_kJ_mol": 3.7, "reaction_entropy_at_298_K_J_mol_K": -8.6, "ωB97M-V_reaction_free_energy_at_1_bar_kJ_mol": {"100 °C": -150.0, "200 °C": -148.6, "300 °C": -147.0, "400 °C": -145.2}, "paths": [{"whole_spin": "singlet", "tries": 224, "path": "The lowest found. A lower one may exist.", "stages": [{"saddle_between": "the reactants' complex and the products' complex, by descents on the potential, whose saddle is like this one", "imaginary_mode_cm-1": "1252i", "enthalpy_over_the_free_reactants_at_298_K_kJ_mol": {"ωB97M-V": -27.4, "PW6B95-D3(BJ)": -27.0, "PBE0-D3(BJ)": -34.6, "r²SCAN-D4": -44.4, "range": "17.4 kJ/mol, 52% of their mean size", "signs": "agree"}, "of_which_zero_point_kJ_mol": -1.4, "entropy_at_298_K_J_mol_K": -181.8, "parting": ["Al–C 2.13 Å, order 0.67", "H–O 1.17 Å, order 0.50"], "forming": ["Al–O 1.89 Å, order 0.58", "H–C 1.51 Å, order 0.33"], "other_bonds_between_the_two": ["Al–H 1.80 Å, order 0.13"], "charge_on_the_first_reactants_atoms_e": -0.05, "structure_Å": "Al 0.00 0.00 0.00; C 0.46 1.45 -1.23; H 1.50 1.76 -1.03; H -0.15 2.34 -1.00; C 0.31 1.07 -2.71; H 0.93 0.20 -2.97; H 0.61 1.89 -3.39; H -0.73 0.81 -2.96; C -1.75 -1.03 -0.64; H -2.19 -0.01 -0.58; H -1.95 -1.31 -1.69; C -2.50 -1.95 0.33; H -2.34 -1.65 1.38; H -2.14 -3.00 0.24; H -3.59 -1.97 0.16; C -0.08 0.25 1.94; H -0.18 -0.71 2.48; H 0.88 0.69 2.30; C -1.23 1.19 2.34; H -1.15 2.17 1.84; H -1.28 1.38 3.43; H -2.21 0.77 2.05; C 2.62 -2.16 0.95; H 3.03 -2.93 1.62; H 3.35 -1.97 0.15; H 2.49 -1.23 1.53; C 1.30 -2.61 0.36; H 0.56 -2.79 1.16; H 1.42 -3.55 -0.20; O 0.80 -1.63 -0.55; H -0.37 -1.61 -0.70"}], "lowest_complexes_found": [{"what": "the reactants' complex", "enthalpy_over_the_free_reactants_at_298_K_kJ_mol": {"ωB97M-V": -87.6, "PW6B95-D3(BJ)": -85.4, "PBE0-D3(BJ)": -83.4, "r²SCAN-D4": -88.0, "range": "4.6 kJ/mol, 5% of their mean size", "signs": "agree"}, "entropy_at_298_K_J_mol_K": -172.6, "parting": ["Al–C 1.99 Å, order 0.98", "H–O 0.97 Å, order 0.92"], "forming": ["Al–O 2.00 Å, order 0.44", "H–C 2.94 Å, order 0.00"], "charge_on_the_first_reactants_atoms_e": -0.29}]}], "rates": {"°C": [100, 200, 300, 400], "log10_rate_constant_cm3_per_molecule_and_s": {"ωB97M-V": [-12.1, -12.8, -13.2, -13.4], "PW6B95-D3(BJ)": [-12.2, -12.8, -13.2, -13.5], "PBE0-D3(BJ)": [-11.1, -12.0, -12.5, -12.9], "r²SCAN-D4": [-9.9, -10.9, -11.6, -12.1], "range": [2.3, 1.9, 1.6, 1.4]}, "ωB97M-V_log10_chance_per_collision": [-2.7, -3.4, -3.8, -4.1], "ωB97M-V_limited_at_300_°C_by": "a saddle", "ωB97M-V_tunnelling_factor_at_the_highest_saddle": [1.0, 1.0, 1.0, 1.0]}, "doubts": ["Some of these results are doubtful; see the notes after them."], "notes_on_the_results": {"doubts": ["Its highest saddle lies below the free reactants in electronic energy, where transition-state theory overstates the rate. No barrier was sought on the way into the complex before it."]}, "run_times": ["search over shapes, conformers and spins, with the learned potential OrbMol-v2, 4 runs (8 to 23 atoms): 12 to 98 s each on 4 vCPUs (AMD EPYC, Intel Xeon).", "ωB97X-D3(BJ) relaxations and vibrations, and single points in four functionals, in PySCF, 2 runs (22 to 23 atoms): 856 to 1,171 s each on 8 vCPUs (AMD EPYC).", "ωB97X-D3(BJ) relaxations and vibrations, and single points in four functionals, in PySCF, 2 runs (8 to 9 atoms): 34 to 112 s each on 4 vCPUs (AMD EPYC, Intel Xeon).", "search for a reaction's path, with the learned potential OrbMol-v2, 2 runs (31 atoms): 788 to 1,736 s each on 16 vCPUs (AMD EPYC, Intel Xeon).", "ωB97X-D3(BJ) saddle search and vibrations, and single points in four functionals, in PySCF (31 atoms): 3,912 s on 8 vCPUs (AMD EPYC).", "ωB97X-D3(BJ) relaxation of a complex, its vibrations, and single points in four functionals, in PySCF (31 atoms): 4,992 s on 8 vCPUs (AMD EPYC).", "CCSD(T) in a triple-zeta basis, and MP2 in that and a quadruple-zeta one, in PySCF, 2 runs (22 to 23 atoms): 1,993 to 5,078 s each on 32 vCPUs (AMD EPYC).", "CCSD(T) in a triple-zeta basis, and MP2 in that and a quadruple-zeta one, in PySCF, 2 runs (8 to 9 atoms): 32 to 73 s each on 4 vCPUs (Intel Xeon)."]}